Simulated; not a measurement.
{"material": "Fd-3m Lu₂Sn₂O₇(110) on Pnma GdGaO₃(100)", "family": "junctions of semiconductors and insulators", "design": {"substrate": "GdGaO3", "film": "Lu2Sn2O7", "fit": 1}, "method": "One abrupt interface between two stoichiometric slabs in vacuum, at 0 K, with the film strained to the substrate. Indices are on the axes of each space group's standard setting. Each crystal was relaxed beforehand in r²SCAN+rVV10 in VASP. The learned potential PET-MAD ranked its faces and endings, and with D3 chose the arrangement, and but for magnetic metals and some other magnets set the film's thinning and inner displacements and each slab's far face, which DFT holds as they are. r²SCAN+rVV10 in our DFT code (PAW, 480 eV, dipole correction) relaxed up to 6 Å on each side of the interface, and the same atoms of each slab alone, for up to three pairs of endings. The values are those of the pair with the highest work of separation less the cost of its two cuts, which is the potential's less what the bare slabs gain in DFT. Band edges are those of the unstrained bulk crystals in HSE06, plus any spin–orbit shift from r²SCAN in VASP, lined up by the atoms' potentials in each slab's middle, and followed to the interface along any field there.", "check_against_measurements": {"summary": "The valence offsets were compared with published measurements on 103 pairs, whatever face was measured, and the conduction offsets on 40, many of them derived from measured gaps. They were 0.91 and 0.93 eV off (root mean square). Half of the valence offsets were within 0.38 eV, but 19 missed by over 1 eV, and the worst by 3.9 eV. Sorted afterwards, those with a face that is said to be made neutral by a partly filled plane, or with a warning of a field, did no better than predicting no change, and those with a gap of over 6 eV were about 1.2 eV off. The work and the dipole are unchecked. About a fifth of the library was added after this comparison: most of its magnets, ordered alloys and semimetals, every crystal of over 24 atoms, and those with Pr, Nd or a noble gas.", "properties": {"valence offset": {"bar": "missed, with a mean error in a change of 0.92 eV, against a bar of 0.35 and 1.76 for predicting no change", "least_change_taken_as_resolved": "0.95 eV"}, "conduction offset": {"bar": "missed, with a mean error in a change of 0.70 eV, against a bar of 0.35 and 1.42 for predicting no change", "least_change_taken_as_resolved": "0.95 eV"}}}, "known_limit": "Where our DFT code holds a lanthanide's 4f shell in the core, it uses pslibrary's PAW files with an added f projector. That projector was set by agreement with VASP, so a repeat in VASP isn't wholly independent.", "warnings": ["The 4f electrons of Gd and Lu are held in the core, as for a trivalent atom, by pslibrary's PAW files with an added f projector that was set by agreement with VASP.", "Nothing tests how far the two crystals would react in time, or whether this interface could be grown. Other faces, endings or oxygen contents can give very different values."], "caution": "Some of these results are doubtful; see the notes after them.", "substrate": {"formula": "GdGaO3", "space_group": "Pnma", "lattice_lengths_A": [5.528, 7.578, 5.285], "face": "(100)", "cells_in_the_ending": 1, "outer_planes_before_relaxing": "O₂, GdO at 0.8 Å, Ga₂O at 1.2 Å, Gd at 1.5 Å", "on_the_relaxed_bare_face": "each element's outermost atom lies at a depth of 0.0 Å for O, 0.6 Å for Gd and 1.0 Å for Ga", "hse06_gap_eV": 5.82, "r2scan_rvv10_gap_without_spin_orbit_coupling_eV": 4.77, "spin_orbit_coupling_included": true, "bare_ionisation_energy_eV": 7.8, "bare_electron_affinity_eV": 1.98}, "film": {"formula": "Lu2Sn2O7", "space_group": "Fd-3m", "lattice_lengths_A": [10.24, 10.24, 10.24], "face": "(110)", "cells_in_the_ending": 1, "outer_planes_before_relaxing": "LuSnO₂, O₂ at 0.5 Å, Lu₂Sn₂O₆ at 2.0 Å (the cut goes through a plane of Lu₂Sn₂O₄, and leaves it partly filled, with LuSnO₂)", "on_the_relaxed_bare_face": "each element's outermost atom lies at a depth of 0.0 Å for O, 0.1 Å for Sn and 0.3 Å for Lu", "note": "The lattice lengths are the unstrained crystal's, and the bare levels the strained film's.", "hse06_gap_eV": 4.45, "r2scan_rvv10_gap_without_spin_orbit_coupling_eV": 3.46, "spin_orbit_coupling_included": true, "bare_ionisation_energy_eV": 7.27, "bare_electron_affinity_eV": 2.82}, "fit": "1 cell of Lu₂Sn₂O₇(110) on 2 of GdGaO₃(100), with [1-10] along [010], in 80.1 Å² and 250 atoms; the film is strained by +4.7% and +3.2% in the plane and −2.6% along its normal", "values": {"valence_offset_eV": 0.37, "conduction_offset_eV": -1.0, "work_of_separation_J_per_m2": 1.32, "shortest_distance_across_A": 2.01, "interface_dipole_eV": -0.16, "alignment": "straddling (type I), with the lower conduction edge in Lu₂Sn₂O₇ and the higher valence edge in Lu₂Sn₂O₇"}, "standard_errors": {}, "definitions": {"valence_offset_eV": "The film's valence edge less the substrate's.", "conduction_offset_eV": "The film's conduction edge less the substrate's.", "work_of_separation_J_per_m2": "The energy to part the interface into two relaxed slabs, with the film still strained.", "shortest_distance_across_A": "The shortest distance between an atom of the substrate and one of the film.", "interface_dipole_eV": "How far joining raises the film's levels against the substrate's, from where a common vacuum level puts them."}, "search": ["the learned potential PET-MAD, with D3's dispersion, relaxed 32 placings, and has a work of separation of 1.27 J/m² for this one", "GdGaO₃ ends, before relaxing and in one cell of its face, in O₂, GdO at 0.8 Å, Ga₂O at 1.2 Å, Gd at 1.5 Å", "Lu₂Sn₂O₇ ends, before relaxing and in one cell of its face, in LuSnO₂, O₂ at 0.5 Å, Lu₂Sn₂O₆ at 2.0 Å (the cut goes through a plane of Lu₂Sn₂O₄, and leaves it partly filled, with LuSnO₂)", "the potential has no spin, and was given Y in place of Gd"], "other_endings": [], "bonding": "shortest distance across 2.01 Å (Sn–O, the film's atom first); contacts within 1.17 times their covalent radii and 0.7 Å of both atoms' shortest: Sn–O 1.2 per nm² at 2.01 Å, Lu–O 1.2 per nm² at 2.12 Å, O–Gd 2.5 per nm² at 2.33–2.34 Å", "structure": {"cell_A": [[0.0, 7.578, 0.0], [-10.57, 0.0, 0.0], [0.0, 0.0, 51.2]], "symbols": "O O Gd O Ga Ga O Gd O O O O Gd O Ga Ga O Gd O O O O Gd O Ga Ga O Gd O O O O Gd O Ga Ga O Gd O O O O Gd O Ga Ga O Gd O O O O Gd O Ga Ga O Gd O O O O Gd O Ga Ga O Gd O O O O Gd O Ga Ga O Gd O O O O Gd O Ga Ga O Gd O O O O Gd O Ga Ga O Gd O O O O Gd O Ga Ga O Gd O O O O Gd O Ga Ga O Gd O O O O Gd O Ga Ga O Gd O O O O Gd O Ga Ga O Gd O O O O Lu Sn O O Lu Lu Sn Sn O O O O O O O O O O Lu Lu Sn Sn O O O O Lu Lu Sn Sn O O O O O O O O O O Lu Lu Sn Sn O O O O Lu Lu Sn Sn O O O O O O O O O O Lu Lu Sn Sn O O O O Lu Lu Sn Sn O O O O O O O O O O Lu Lu Sn Sn O O O O Lu Lu Sn Sn O O O O O O O O Lu Sn O O", "substrate_atoms": 140, "positions_from_the_learned_potential_A": [[-1.74, 3.64, 6.64], [-1.73, 0.15, 6.65], [-2.48, 5.69, 7.28], [-4.73, 1.9, 7.26], [-5.4, 0.13, 7.61], [-5.4, 3.66, 7.61], [-0.32, 5.68, 7.61], [-2.59, 1.9, 7.74], [-3.72, 4.18, 8.58], [-3.72, 7.18, 8.58], [-1.01, 3.39, 9.28], [-1.01, 0.39, 9.28], [-5.14, 5.68, 9.89], [-3.21, 1.9, 10.05], [-2.65, 0.02, 10.25], [-2.65, 3.77, 10.25], [-2.1, 5.68, 10.38], [-0.08, 1.89, 10.66], [-4.22, 4.2, 11.38], [-4.22, 7.16, 11.38], [-1.6, 3.4, 11.92], [-1.6, 0.39, 11.92], [-2.73, 5.68, 12.68], [-4.76, 1.89, 12.86], [-5.29, 0.0, 13.02], [-5.29, 3.79, 13.02], [-0.53, 5.68, 13.19], [-2.55, 1.89, 13.37], [-3.69, 4.18, 14.13], [-3.69, 7.19, 14.13], [-1.05, 3.4, 14.68], [-1.05, 0.39, 14.68], [-5.2, 5.68, 15.44], [-3.17, 1.89, 15.62], [-2.64, 0.0, 15.79], [-2.64, 3.79, 15.79], [-2.12, 5.68, 15.95], [-0.09, 1.89, 16.14], [-4.24, 4.18, 16.89], [-4.24, 7.19, 16.89], [-1.6, 3.4, 17.45], [-1.6, 0.39, 17.45], [-2.73, 5.68, 18.2], [-4.76, 1.89, 18.39], [-5.29, 0.0, 18.55], [-5.29, 3.79, 18.55], [-0.53, 5.68, 18.72], [-2.55, 1.89, 18.9], [-3.69, 4.18, 19.66], [-3.69, 7.19, 19.66], [-1.05, 3.37, 20.23], [-1.04, 0.41, 20.23], [-5.28, 5.69, 20.91], [-3.14, 1.89, 21.15], [-2.61, 7.56, 21.31], [-2.62, 3.8, 21.31], [-2.03, 5.68, 21.54], [-0.13, 1.9, 21.77], [-4.27, 4.2, 22.23], [-4.23, 7.13, 22.26], [-1.67, 3.45, 23.16], [-1.64, 0.36, 23.12], [-2.64, 5.68, 23.75], [-4.78, 1.84, 23.75], [-5.23, 7.49, 23.81], [-5.31, 3.91, 23.75], [-0.55, 5.72, 24.39], [-2.74, 1.86, 24.49], [-3.85, 3.97, 24.91], [-3.73, 7.31, 24.99], [-7.02, 3.64, 6.64], [-7.02, 0.15, 6.65], [-7.77, 5.69, 7.28], [-10.01, 1.9, 7.26], [-0.12, 0.13, 7.61], [-0.12, 3.66, 7.61], [-5.6, 5.68, 7.61], [-7.88, 1.9, 7.74], [-9.0, 4.18, 8.58], [-9.0, 7.18, 8.58], [-6.29, 3.39, 9.28], [-6.29, 0.39, 9.28], [-10.42, 5.68, 9.89], [-8.49, 1.9, 10.05], [-7.94, 0.02, 10.25], [-7.94, 3.77, 10.25], [-7.39, 5.68, 10.38], [-5.37, 1.89, 10.66], [-9.5, 4.2, 11.38], [-9.5, 7.16, 11.38], [-6.88, 3.4, 11.92], [-6.88, 0.39, 11.92], [-8.02, 5.68, 12.68], [-10.04, 1.89, 12.86], [0.0, 0.0, 13.02], [0.0, 3.79, 13.02], [-5.81, 5.68, 13.19], [-7.84, 1.89, 13.37], [-8.98, 4.18, 14.13], [-8.98, 7.19, 14.13], [-6.33, 3.4, 14.68], [-6.33, 0.39, 14.68], [-10.48, 5.68, 15.44], [-8.46, 1.89, 15.62], [-7.93, 0.0, 15.79], [-7.93, 3.79, 15.79], [-7.4, 5.68, 15.95], [-5.37, 1.89, 16.14], [-9.52, 4.18, 16.89], [-9.52, 7.19, 16.89], [-6.88, 3.4, 17.45], [-6.88, 0.39, 17.45], [-8.02, 5.68, 18.2], [-10.04, 1.89, 18.39], [0.0, 0.0, 18.55], [0.0, 3.79, 18.55], [-5.81, 5.68, 18.72], [-7.84, 1.89, 18.9], [-8.98, 4.18, 19.66], [-8.98, 7.19, 19.66], [-6.36, 3.39, 20.21], [-6.36, 0.39, 20.21], [-10.44, 5.69, 20.92], [-8.52, 1.9, 21.12], [-7.95, 0.02, 21.38], [-7.97, 3.78, 21.36], [-7.45, 5.68, 21.55], [-5.38, 1.88, 21.59], [-9.64, 4.14, 22.32], [-9.61, 7.22, 22.35], [-6.92, 3.31, 23.01], [-6.89, 0.47, 23.01], [-8.02, 5.73, 23.9], [-10.27, 1.91, 24.09], [-10.42, 7.51, 24.06], [-10.45, 3.9, 24.04], [-5.87, 5.71, 24.06], [-7.9, 1.97, 24.72], [-8.84, 4.0, 24.99], [-8.8, 7.46, 25.01], [-5.68, 1.83, 44.56], [-5.68, 5.38, 44.55], [-4.41, 7.4, 44.24], [-4.58, 3.61, 44.38], [-3.11, 5.12, 44.25], [-3.12, 2.08, 44.25], [-6.94, 5.49, 42.61], [-6.94, 1.72, 42.61], [-1.85, 5.43, 42.72], [-1.85, 1.78, 42.72], [-5.5, 7.4, 42.53], [-8.07, 3.6, 42.55], [-0.92, 3.6, 42.67], [-2.4, 7.39, 43.09], [-5.31, 3.6, 42.55], [-8.29, 7.39, 42.79], [-3.06, 5.31, 41.11], [-0.33, 5.82, 41.44], [-0.33, 1.39, 41.43], [-3.06, 1.9, 41.11], [-9.63, 3.6, 41.11], [-4.49, 7.39, 40.67], [-4.34, 3.6, 40.85], [-9.55, 7.39, 41.17], [-5.65, 1.98, 40.58], [-8.37, 1.45, 40.65], [-8.37, 5.76, 40.65], [-5.65, 5.23, 40.58], [-1.67, 1.69, 39.15], [-1.66, 5.52, 39.15], [-7.05, 1.73, 39.13], [-7.05, 5.48, 39.12], [-0.43, 3.6, 39.2], [-2.98, 7.39, 39.08], [-6.09, 7.39, 39.09], [-7.95, 3.61, 39.09], [-10.56, 7.39, 39.26], [-3.36, 3.6, 39.13], [-8.34, 1.42, 37.61], [-5.71, 2.0, 37.61], [-5.68, 5.23, 37.6], [-8.36, 5.78, 37.61], [-4.38, 7.39, 37.37], [-9.67, 3.6, 37.37], [-9.67, 7.39, 37.38], [-4.38, 3.61, 37.38], [-0.42, 5.79, 37.14], [-3.06, 5.21, 37.14], [-3.08, 1.99, 37.14], [-0.4, 1.44, 37.15], [-7.02, 5.5, 35.61], [-7.02, 1.71, 35.61], [-1.74, 5.5, 35.61], [-1.74, 1.71, 35.61], [-5.73, 7.39, 35.61], [-8.31, 3.61, 35.61], [-0.79, 3.61, 35.61], [-2.68, 7.39, 35.61], [-5.34, 3.58, 35.61], [-8.7, 7.42, 35.61], [-3.06, 5.21, 34.08], [-0.42, 5.79, 34.08], [-0.4, 1.44, 34.08], [-3.08, 1.99, 34.08], [-9.66, 3.6, 33.85], [-4.38, 7.39, 33.85], [-4.38, 3.61, 33.85], [-9.67, 7.4, 33.85], [-5.71, 2.0, 33.62], [-8.34, 1.42, 33.62], [-8.36, 5.78, 33.62], [-5.68, 5.23, 33.62], [-1.66, 1.68, 32.07], [-1.71, 5.5, 32.11], [-7.06, 1.75, 32.11], [-7.03, 5.48, 32.09], [-0.43, 3.6, 32.04], [-2.99, 7.39, 32.14], [-6.08, 7.39, 32.1], [-7.97, 3.62, 32.13], [-0.01, 7.43, 31.98], [-3.38, 3.61, 32.08], [-8.38, 1.5, 30.58], [-5.66, 2.02, 30.7], [-5.7, 5.2, 30.52], [-8.36, 5.85, 30.62], [-4.5, 7.52, 30.51], [-9.6, 3.6, 30.16], [-9.57, 7.44, 30.1], [-4.35, 3.62, 30.35], [-0.27, 5.78, 29.85], [-3.05, 5.31, 30.15], [-3.06, 1.87, 30.12], [-0.36, 1.4, 29.81], [-7.08, 5.66, 28.63], [-6.94, 1.79, 28.61], [-1.77, 5.4, 28.6], [-1.88, 1.77, 28.49], [-5.51, 7.55, 28.65], [-8.03, 3.68, 28.74], [-0.91, 3.57, 28.55], [-2.3, 7.36, 28.17], [-5.07, 3.14, 28.58], [-8.36, 7.46, 28.44], [-3.12, 5.06, 27.2], [-3.01, 2.07, 26.79], [-4.23, 6.93, 27.03], [-4.67, 3.63, 26.74], [-6.28, 2.29, 26.32], [-5.75, 5.36, 26.94]], "relaxed_positions_A": [[-1.74, 3.64, 6.64], [-1.73, 0.15, 6.65], [-2.48, 5.69, 7.28], [-4.73, 1.9, 7.26], [-5.4, 0.13, 7.61], [-5.4, 3.66, 7.61], [-0.32, 5.68, 7.61], [-2.59, 1.9, 7.74], [-3.72, 4.18, 8.58], [-3.72, 7.18, 8.58], [-1.01, 3.39, 9.28], [-1.01, 0.39, 9.28], [-5.14, 5.68, 9.89], [-3.21, 1.9, 10.05], [-2.65, 0.02, 10.25], [-2.65, 3.77, 10.25], [-2.1, 5.68, 10.38], [-0.08, 1.89, 10.66], [-4.22, 4.2, 11.38], [-4.22, 7.16, 11.38], [-1.6, 3.4, 11.92], [-1.6, 0.39, 11.92], [-2.73, 5.68, 12.68], [-4.76, 1.89, 12.86], [-5.29, 0.0, 13.02], [-5.29, 3.79, 13.02], [-0.53, 5.68, 13.19], [-2.55, 1.89, 13.37], [-3.69, 4.18, 14.13], [-3.69, 7.19, 14.13], [-1.05, 3.4, 14.68], [-1.05, 0.39, 14.68], [-5.2, 5.68, 15.44], [-3.17, 1.89, 15.62], [-2.64, 0.0, 15.79], [-2.64, 3.79, 15.79], [-2.12, 5.68, 15.95], [-0.09, 1.89, 16.14], [-4.24, 4.18, 16.89], [-4.24, 7.19, 16.89], [-1.6, 3.4, 17.45], [-1.6, 0.39, 17.45], [-2.73, 5.68, 18.2], [-4.76, 1.89, 18.39], [-5.29, 0.0, 18.55], [-5.29, 3.79, 18.55], [-0.53, 5.68, 18.72], [-2.55, 1.89, 18.9], [-3.69, 4.18, 19.66], [-3.69, 7.19, 19.66], [-1.05, 3.39, 20.24], [-1.04, 0.39, 20.24], [-5.28, 5.69, 20.93], [-3.1, 1.89, 21.2], [-2.61, 7.55, 21.32], [-2.61, 3.81, 21.31], [-2.06, 5.68, 21.53], [-0.13, 1.89, 21.79], [-4.25, 4.17, 22.27], [-4.21, 7.16, 22.3], [-1.65, 3.47, 23.17], [-1.62, 0.33, 23.15], [-2.65, 5.68, 23.78], [-4.82, 1.85, 23.82], [-5.23, 7.49, 23.85], [-5.3, 3.89, 23.78], [-0.52, 5.71, 24.39], [-2.72, 1.86, 24.54], [-3.85, 3.96, 24.96], [-3.75, 7.32, 25.06], [-7.02, 3.64, 6.64], [-7.02, 0.15, 6.65], [-7.77, 5.69, 7.28], [-10.01, 1.9, 7.26], [-0.12, 0.13, 7.61], [-0.12, 3.66, 7.61], [-5.6, 5.68, 7.61], [-7.88, 1.9, 7.74], [-9.0, 4.18, 8.58], [-9.0, 7.18, 8.58], [-6.29, 3.39, 9.28], [-6.29, 0.39, 9.28], [-10.42, 5.68, 9.89], [-8.49, 1.9, 10.05], [-7.94, 0.02, 10.25], [-7.94, 3.77, 10.25], [-7.39, 5.68, 10.38], [-5.37, 1.89, 10.66], [-9.5, 4.2, 11.38], [-9.5, 7.16, 11.38], [-6.88, 3.4, 11.92], [-6.88, 0.39, 11.92], [-8.02, 5.68, 12.68], [-10.04, 1.89, 12.86], [0.0, 0.0, 13.02], [0.0, 3.79, 13.02], [-5.81, 5.68, 13.19], [-7.84, 1.89, 13.37], [-8.98, 4.18, 14.13], [-8.98, 7.19, 14.13], [-6.33, 3.4, 14.68], [-6.33, 0.39, 14.68], [-10.48, 5.68, 15.44], [-8.46, 1.89, 15.62], [-7.93, 0.0, 15.79], [-7.93, 3.79, 15.79], [-7.4, 5.68, 15.95], [-5.37, 1.89, 16.14], [-9.52, 4.18, 16.89], [-9.52, 7.19, 16.89], [-6.88, 3.4, 17.45], [-6.88, 0.39, 17.45], [-8.02, 5.68, 18.2], [-10.04, 1.89, 18.39], [0.0, 0.0, 18.55], [0.0, 3.79, 18.55], [-5.81, 5.68, 18.72], [-7.84, 1.89, 18.9], [-8.98, 4.18, 19.66], [-8.98, 7.19, 19.66], [-6.36, 3.41, 20.22], [-6.36, 0.37, 20.21], [-10.43, 5.69, 20.93], [-8.49, 1.89, 21.15], [-7.95, 0.02, 21.38], [-7.96, 3.77, 21.36], [-7.49, 5.68, 21.54], [-5.36, 1.87, 21.6], [-9.61, 4.12, 22.36], [-9.59, 7.25, 22.38], [-6.91, 3.32, 23.01], [-6.88, 0.45, 23.02], [-8.04, 5.72, 23.9], [-10.3, 1.91, 24.16], [-10.42, 7.52, 24.09], [-10.45, 3.89, 24.08], [-5.85, 5.69, 24.07], [-7.87, 1.96, 24.77], [-8.85, 3.98, 25.03], [-8.81, 7.46, 25.04], [-5.65, 1.86, 44.56], [-5.65, 5.4, 44.55], [-4.38, 7.43, 44.24], [-4.55, 3.63, 44.38], [-3.09, 5.15, 44.25], [-3.09, 2.11, 44.25], [-6.92, 5.52, 42.61], [-6.91, 1.75, 42.61], [-1.82, 5.45, 42.72], [-1.82, 1.81, 42.72], [-5.47, 7.42, 42.53], [-8.05, 3.63, 42.55], [-0.9, 3.63, 42.67], [-2.37, 7.42, 43.09], [-5.29, 3.63, 42.56], [-8.27, 7.42, 42.79], [-3.04, 5.33, 41.11], [-0.3, 5.85, 41.44], [-0.31, 1.42, 41.43], [-3.03, 1.93, 41.11], [-9.6, 3.63, 41.11], [-4.47, 7.41, 40.67], [-4.32, 3.63, 40.85], [-9.52, 7.42, 41.17], [-5.63, 2.0, 40.58], [-8.34, 1.48, 40.65], [-8.34, 5.79, 40.65], [-5.63, 5.26, 40.58], [-1.64, 1.72, 39.15], [-1.64, 5.55, 39.15], [-7.03, 1.76, 39.13], [-7.03, 5.5, 39.12], [-0.4, 3.63, 39.2], [-2.95, 7.42, 39.08], [-6.06, 7.42, 39.09], [-7.93, 3.63, 39.09], [-10.53, 7.42, 39.26], [-3.33, 3.63, 39.13], [-8.32, 1.45, 37.61], [-5.68, 2.03, 37.61], [-5.66, 5.25, 37.6], [-8.34, 5.8, 37.61], [-4.35, 7.42, 37.37], [-9.64, 3.63, 37.37], [-9.64, 7.42, 37.38], [-4.35, 3.63, 37.38], [-0.4, 5.82, 37.14], [-3.03, 5.24, 37.14], [-3.05, 2.01, 37.14], [-0.37, 1.46, 37.15], [-7.0, 5.53, 35.61], [-6.99, 1.74, 35.61], [-1.71, 5.53, 35.61], [-1.71, 1.74, 35.61], [-5.71, 7.42, 35.61], [-8.29, 3.63, 35.61], [-0.77, 3.64, 35.61], [-2.65, 7.41, 35.61], [-5.32, 3.61, 35.61], [-8.68, 7.44, 35.61], [-3.03, 5.24, 34.08], [-0.39, 5.82, 34.08], [-0.37, 1.46, 34.08], [-3.05, 2.01, 34.08], [-9.64, 3.63, 33.85], [-4.35, 7.42, 33.85], [-4.35, 3.63, 33.85], [-9.64, 7.42, 33.85], [-5.68, 2.03, 33.62], [-8.32, 1.45, 33.62], [-8.34, 5.8, 33.62], [-5.66, 5.25, 33.62], [-1.53, 1.61, 32.05], [-1.79, 5.43, 32.19], [-7.04, 1.8, 32.12], [-6.99, 5.52, 32.1], [-0.4, 3.61, 32.06], [-2.95, 7.4, 32.17], [-6.02, 7.44, 32.12], [-7.95, 3.67, 32.15], [0.04, 7.48, 31.97], [-3.35, 3.7, 32.11], [-8.33, 1.57, 30.57], [-5.6, 2.07, 30.73], [-5.64, 5.23, 30.53], [-8.28, 5.93, 30.63], [-4.47, 7.68, 30.56], [-9.55, 3.66, 30.16], [-9.5, 7.49, 30.1], [-4.29, 3.68, 30.36], [-0.07, 5.79, 29.71], [-2.91, 5.29, 30.17], [-3.0, 1.88, 30.19], [-0.32, 1.42, 29.86], [-7.01, 5.73, 28.7], [-6.87, 1.85, 28.65], [-1.67, 5.42, 28.6], [-1.84, 1.79, 28.54], [-5.44, 7.59, 28.71], [-7.94, 3.75, 28.83], [-0.85, 3.57, 28.56], [-2.25, 7.39, 28.21], [-4.97, 3.13, 28.62], [-8.23, 7.55, 28.47], [-3.05, 5.1, 27.22], [-2.97, 2.07, 26.84], [-4.16, 6.97, 27.11], [-4.62, 3.67, 26.79], [-6.26, 2.33, 26.43], [-5.67, 5.41, 27.04]], "largest_force_eV_per_A": 0.079}, "notes_on_the_results": {"warnings": ["In the slab of Lu₂Sn₂O₇, the elements' potentials have shifted from the bulk's by amounts that differ by 0.38 eV, and their mean places its edges.", "Lu₂Sn₂O₇'s bare levels, and so the dipole, are those of its partly filled plane, and may be far from a real surface's. So may the line-up, where the crystals hardly bond."]}, "run_times": ["structure search with the learned potential PET-MAD and D3 (250 atoms): 927 s on 16 vCPUs (AMD EPYC).", "r²SCAN+rVV10 potentials and edges of a bulk crystal in our DFT code, 2 runs (20 to 22 atoms): 6 to 13 s each on 16 vCPUs (AMD EPYC, Intel Xeon).", "HSE06 band edges of a bulk crystal in our DFT code, 2 runs (20 to 22 atoms): 21 to 126 s each on 60 vCPUs (AMD EPYC).", "r²SCAN+rVV10 relaxation of a slab in our DFT code, 5 runs (110 to 250 atoms): 502 to 7,474 s each on 16 vCPUs (AMD EPYC, Intel Xeon).", "r²SCAN+rVV10 single point of a slab in our DFT code, 3 runs (110 to 250 atoms): 231 to 1,769 s each on 16 vCPUs (AMD EPYC, Intel Xeon)."]}